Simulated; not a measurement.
{"formula": "Ac3PdO6", "space_group": "P-1", "property": "effective masses", "method": {"name": "r²SCAN without spin–orbit coupling or phonons, as the bare bands' conductivity masses, averaged over each edge's carriers at 300 K", "program": "The DFT code and BoltzTraP2 26.3.1"}, "notes": ["A carrier's mass is the harmonic mean over directions.", "The distance to the next band is the least at one k-point, among the states within 0.1 eV of the edge.", "Spin–orbit coupling on its heavy atoms can change the masses markedly.", "The moments are held in their order, which a real crystal may have lost at 300 K. Another order, even of nearly the same energy, can halve or double a heavy mass.", "Values are capped at 50 mₑ. A heavier mass is only rough, and the interpolation's noise can make it far too light.", "The remaining notes are on the crystal's structure and ground state.", "r²SCAN can choose the wrong magnetic order, or give one to a crystal that really has none."], "caution": "Some of these results are doubtful; see the notes after them.", "values": {"electron_mass_mₑ": 9.2, "electron_masses_by_direction_mₑ": {"at 7° from [110]": 5.7, "at 26° from [1−10]": 7.0, "normal to the ab plane": "over 50"}, "electron_density_of_states_mass_mₑ": 11, "effective_density_of_conduction_states_at_300_K_per_cm3": 9e+20, "distance_to_the_next_conduction_band_of_its_spin_eV": 1.91, "hole_mass_mₑ": 5.9, "hole_masses_by_direction_mₑ": {"at 4° from b": 3.0, "at 8° from [101]": 8.6, "at 23° from [10−1]": 15}, "hole_density_of_states_mass_mₑ": 5.7, "effective_density_of_valence_states_at_300_K_per_cm3": 3.4e+20, "distance_to_the_next_valence_band_of_its_spin_eV": 0.14}, "structure": {"cell": {"a": 4.166, "b": 5.843, "c": 7.124, "alpha": 89.68, "beta": 76.06, "gamma": 89.78}, "sites": [["Pd", "1a", 0, 0, 0], ["Ac", "1b", 0, 0, 0.5], ["Ac", "2i", 0.3838, 0.4914, 0.7797], ["O", "2i", 0.1328, 0.7538, 0.167], ["O", "2i", 0.1325, 0.2425, 0.1552], ["O", "2i", 0.5001, 0.2544, 0.4969]], "relaxed_in": "r²SCAN", "starting_structure": "a guess, made by putting other elements into another crystal's structure, and relaxing or resizing it with learned potentials"}, "ground_state": {"method": "r²SCAN", "program": "dft", "energy_above_hull_meV_per_atom": 27, "magnetic_order": "antiferromagnetic", "kind_of_order_is_decided_in_this_method": false}, "notes_on_the_results": {"notes": ["Electrons: 5.70 mₑ at 7° from [110], 6.98 at 26° from [1−10] and 120 normal to the ab plane, with a harmonic mean of 9.17. Their density-of-states mass, with all bands and valleys, is 10.9 mₑ. At the edge's own wavevector, the next band of its spin lies 2.57 eV higher. Among the states within 0.1 eV of the edge, that vertical distance falls to about 1.91 eV.", "HSE06 puts a band edge in another valley, so the masses may differ from these.", "The gap of these bands, 0.15 eV, is well under HSE06's, 1.38, but HSE06 can overstate the gaps of such compounds, so either may be the nearer.", "The real crystal may be a metal, without these band edges.", "The magnetic cell is twice as large as the crystal's primitive cell. That folds the bands, so the next band can be the same one, brought from another wavevector.", "The remaining notes are on the crystal's structure and ground state.", "The magnetic order is undecided, since the lowest states are too close to rank with confidence.", "Without a U, the gap in r²SCAN of a compound with moments on an open d shell can be several times too narrow."], "on_the_method": {"known_error": "We have no test on magnets or on bands as narrow as its electrons' and holes', whose masses depend strongly on the functional, and whose real carriers often hop as small polarons."}}, "run_times": {"this_property": ["r²SCAN single point with band energies, 5 runs (20 atoms, 288 k-points, spin-polarised): from 61 s (bands at 1 k-point) to 6.1 min (bands at 320 k-points) on 16 vCPUs, summing to 18 min.", "BoltzTraP2, band interpolation and Boltzmann transport (20 atoms, 10 bands, 323 irreducible k-points): 4 s on 4 vCPUs (AMD EPYC).", "Together these used 4.7 vCPU-hours."]}}